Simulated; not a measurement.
{"formula": "Ge(IO3)4", "space_group": "P-1", "property": "Bader charges", "method": {"name": "r²SCAN+rVV10, with Bader's analysis of the density", "program": "our DFT code", "known_error": "In our tests on over 100 crystals, our DFT code's and VASP's mean charges of an element differed by 0.01 e in the median, and by about 0.3 e at most, in perchlorates, where our DFT code's match a calculation with all the electrons."}, "notes": ["Sites are numbered by element in the order of the structure's list, and are given only where an element's atoms differ by 0.05 e or more.", "A Bader charge is not an oxidation state: in a salt it's usually smaller, and in an alloy it also counts how the atoms share the space.", "Our own script averages the atoms' charges, and gives any maximum of the density on a bond between two like atoms of a non-metal or metalloid to those atoms.", "The values leave out spin–orbit coupling.", "The remaining notes are on the crystal's structure and ground state.", "The gap in r²SCAN+rVV10 is typically 20 to 30% too narrow, by our tests."], "values": {"mean_charges_e": {"Ge": 2.6, "I": 2.74, "O": -1.13}, "charges_of_unlike_sites_e": {"O1": -1.13, "O2": -1.14, "O3": -1.2, "O4": -1.13, "O5": -1.14, "O6": -1.05}, "mean_basin_volumes_Å3": {"Ge": 6.0, "I": 15.7, "O": 14.6}}, "structure": {"cell": {"a": 4.824, "b": 6.325, "c": 8.041, "alpha": 86.67, "beta": 88.79, "gamma": 88.49}, "sites": [["Ge", "1a", 0, 0, 0], ["I", "2i", 0.0095, 0.2956, 0.661], ["I", "2i", 0.4949, 0.2232, 0.2459], ["O", "2i", 0.1554, 0.2277, 0.8717], ["O", "2i", 0.168, 0.5553, 0.6264], ["O", "2i", 0.1926, 0.0557, 0.1938], ["O", "2i", 0.2676, 0.1438, 0.55], ["O", "2i", 0.2979, 0.8129, 0.9458], ["O", "2i", 0.3388, 0.4701, 0.1831]], "relaxed_in": "r²SCAN+rVV10", "starting_structure": "a guess, made by putting other elements into another crystal's structure, and relaxing or resizing it with learned potentials"}, "ground_state": {"method": "r²SCAN+rVV10", "program": "our DFT code", "energy_above_hull_meV_per_atom": 20, "magnetic_order": "none"}, "run_times": {"this_property": ["Our DFT code, r²SCAN+rVV10 single point with Bader charges (17 atoms, 160 k-points): 23 s on 16 vCPUs (Intel Xeon)."]}}